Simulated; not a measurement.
{"series": "Ordered monolayers: R–SO₃H → RSO₃* + H*; bare monoclinic WO₃(001); 3.69 molecules per nm²", "what_changes": "the tail", "about": "These values are gathered from the members' own records, and the series may have further members that aren't given here. A pair of members is compared in the methods that have both. The methods disagree on it if two put it in opposite orders, each by more than any stated margin, and it's otherwise too close to tell if one is within that margin. Signs are counted likewise. A percentage is null where the mean size is within the margin. Agreement between methods doesn't show that they're right.", "quantities": [{"quantity": "the energy of the equation, per molecule, in eV", "methods_and_checks": ["Plane-wave PAW DFT in VASP 6.6.1, at 0 K with no vibrations. rev-vdW-DF2 relaxed the structures, and r²SCAN+rVV10, optB88-vdW and BEEF-vdW are single points on those. These calculations missed our marks against measured monolayers, as their changes of work function are off by 69 to 87%, mostly too negative, and their energies are unchecked. A second, harder search of 55 random layers found a packing over 0.1 eV lower for 3 of them, by up to 0.3 eV (16%). It moved their changes of work function, which depend strongly on the packing, by about 0.14 eV (12%) on average, and by up to 1.6 eV."], "members": [{"member": "R = butyl", "note": "Protons moved as it relaxed. In each cell the molecules have given 1 to the face, where by the equation they give 2. The values are of the relaxed structure.", "rev-vdW-DF2": -1.57, "r²SCAN+rVV10": -1.7, "optB88-vdW": -1.84, "BEEF-vdW": -1.02}, {"member": "R = phenyl", "note": "Protons moved as it relaxed. In each cell the molecules have given none to the face, where by the equation they give 2. The values are of the relaxed structure.", "rev-vdW-DF2": -1.52, "r²SCAN+rVV10": -1.69, "optB88-vdW": -1.79, "BEEF-vdW": -0.97}, {"member": "R = octyl", "rev-vdW-DF2": -1.85, "r²SCAN+rVV10": -1.96, "optB88-vdW": -2.26, "BEEF-vdW": -1.2}, {"member": "R = 1H,1H,2H,2H-perfluorodecyl", "note": "Protons moved as it relaxed. In each cell the molecules have given 1 to the face, where by the equation they give 2. The values are of the relaxed structure.", "rev-vdW-DF2": -2.09, "r²SCAN+rVV10": -2.34, "optB88-vdW": -2.71, "BEEF-vdW": -1.82}, {"member": "R = dodecyl", "note": "Protons moved as it relaxed. In each cell the molecules have given 1 to the face, where by the equation they give 2. The values are of the relaxed structure.", "rev-vdW-DF2": -2.22, "r²SCAN+rVV10": -2.38, "optB88-vdW": -2.79, "BEEF-vdW": -1.5}, {"member": "R = octadecyl", "rev-vdW-DF2": -2.71, "r²SCAN+rVV10": -2.8, "optB88-vdW": -3.45, "BEEF-vdW": -1.93}], "agreement": {"margin": 0.1, "all methods": {"on_each_member's_sign": {"agree": 6, "disagree": 0}, "on_each_pair's_order": {"agree": 13, "disagree": 1, "too_close_to_tell": 1}}, "r²SCAN+rVV10 against rev-vdW-DF2": {"on_each_member's_sign": {"agree": 6, "disagree": 0}, "on_each_pair's_order": {"agree": 13, "disagree": 0, "too_close_to_tell": 2}, "mean_difference": -0.152, "mean_absolute_difference_as_percent_of_the_mean_size": 7.6, "mean_absolute_difference_in_changes_between_members_as_percent_of_their_mean_size": 12.4}, "optB88-vdW against rev-vdW-DF2": {"on_each_member's_sign": {"agree": 6, "disagree": 0}, "on_each_pair's_order": {"agree": 13, "disagree": 0, "too_close_to_tell": 2}, "mean_difference": -0.48, "mean_absolute_difference_as_percent_of_the_mean_size": 24.1, "mean_absolute_difference_in_changes_between_members_as_percent_of_their_mean_size": 43.7}, "BEEF-vdW against rev-vdW-DF2": {"on_each_member's_sign": {"agree": 6, "disagree": 0}, "on_each_pair's_order": {"agree": 13, "disagree": 1, "too_close_to_tell": 1}, "mean_difference": 0.587, "mean_absolute_difference_as_percent_of_the_mean_size": 29.4, "mean_absolute_difference_in_changes_between_members_as_percent_of_their_mean_size": 38.8}}}, {"quantity": "the change of work function, in eV", "methods_and_checks": ["Plane-wave PAW DFT in VASP 6.6.1, at 0 K with no vibrations. rev-vdW-DF2 relaxed the structures, and r²SCAN+rVV10, optB88-vdW and BEEF-vdW are single points on those. These calculations missed our marks against measured monolayers, as their changes of work function are off by 69 to 87%, mostly too negative, and their energies are unchecked. A second, harder search of 55 random layers found a packing over 0.1 eV lower for 3 of them, by up to 0.3 eV (16%). It moved their changes of work function, which depend strongly on the packing, by about 0.14 eV (12%) on average, and by up to 1.6 eV."], "members": [{"member": "R = butyl", "note": "Protons moved as it relaxed. In each cell the molecules have given 1 to the face, where by the equation they give 2. The values are of the relaxed structure.", "rev-vdW-DF2": -1.01, "r²SCAN+rVV10": -0.97, "optB88-vdW": -1.01, "BEEF-vdW": -0.95}, {"member": "R = phenyl", "note": "Protons moved as it relaxed. In each cell the molecules have given none to the face, where by the equation they give 2. The values are of the relaxed structure.", "rev-vdW-DF2": -2.59, "r²SCAN+rVV10": -2.61, "optB88-vdW": -2.61, "BEEF-vdW": -2.56}, {"member": "R = octyl", "rev-vdW-DF2": -0.37, "r²SCAN+rVV10": -0.3, "optB88-vdW": -0.36, "BEEF-vdW": -0.27}, {"member": "R = 1H,1H,2H,2H-perfluorodecyl", "note": "Protons moved as it relaxed. In each cell the molecules have given 1 to the face, where by the equation they give 2. The values are of the relaxed structure.", "rev-vdW-DF2": 0.13, "r²SCAN+rVV10": 0.16, "optB88-vdW": 0.13, "BEEF-vdW": 0.2}, {"member": "R = dodecyl", "note": "Protons moved as it relaxed. In each cell the molecules have given 1 to the face, where by the equation they give 2. The values are of the relaxed structure.", "rev-vdW-DF2": -0.71, "r²SCAN+rVV10": -0.68, "optB88-vdW": -0.71, "BEEF-vdW": -0.65}, {"member": "R = octadecyl", "rev-vdW-DF2": -0.01, "r²SCAN+rVV10": 0.07, "optB88-vdW": 0.0, "BEEF-vdW": 0.09}], "agreement": {"margin": 0.3, "all methods": {"on_each_member's_sign": {"agree": 3, "disagree": 0, "too_close_to_tell": 3}, "on_each_pair's_order": {"agree": 13, "disagree": 0, "too_close_to_tell": 2}}, "r²SCAN+rVV10 against rev-vdW-DF2": {"on_each_member's_sign": {"agree": 3, "disagree": 0, "too_close_to_tell": 3}, "on_each_pair's_order": {"agree": 13, "disagree": 0, "too_close_to_tell": 2}, "mean_difference": 0.0383, "mean_absolute_difference_as_percent_of_the_mean_size": 5.6, "mean_absolute_difference_in_changes_between_members_as_percent_of_their_mean_size": 3.7}, "optB88-vdW against rev-vdW-DF2": {"on_each_member's_sign": {"agree": 4, "disagree": 0, "too_close_to_tell": 2}, "on_each_pair's_order": {"agree": 13, "disagree": 0, "too_close_to_tell": 2}, "mean_difference": 0.0, "mean_absolute_difference_as_percent_of_the_mean_size": 0.8, "mean_absolute_difference_in_changes_between_members_as_percent_of_their_mean_size": 1.1}, "BEEF-vdW against rev-vdW-DF2": {"on_each_member's_sign": {"agree": 3, "disagree": 0, "too_close_to_tell": 3}, "on_each_pair's_order": {"agree": 13, "disagree": 0, "too_close_to_tell": 2}, "mean_difference": 0.07, "mean_absolute_difference_as_percent_of_the_mean_size": 8.7, "mean_absolute_difference_in_changes_between_members_as_percent_of_their_mean_size": 2.8}}}]}